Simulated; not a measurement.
{"material": "amorphous As₄₄Ge₁₁Te₄₅", "family": "chalcogenide glasses", "design": {"Ge": 11, "As": 44, "Sb": 0, "Si": 0, "Ga": 0, "chalcogens": {"Te": 100}}, "nominal_atomic_percent": {"As": 44, "Ge": 11, "Te": 45.0}, "method": "One small cell of this glass, which a learned potential quenched from the melt. r²SCAN-D3 in the DFT code relaxed the atoms without spin, in a cell whose volume the potential had set, and HSE06 was run on the result. A gap lies between a cell's highest filled and lowest empty levels at Γ. The gap without tail states leaves about four orbitals per hundred atoms out of each band. The formation energy is from the elements' crystals, with no correction. The quench is many orders of magnitude faster than any real melt's, and the glass has no hydrogen or pores, so a deposited film may be denser or lighter. This composition may crystallise or unmix when it is really melted. In tests r²SCAN-D3 lowered the potential's resting cells by 20 to 75 meV/atom, so the potential's structures are approximate.", "check_against_measurements": "None of these values has been checked against measurements.", "atoms_in_the_cell": {"As": 36, "Ge": 9, "Te": 37}, "shows_crystalline_order": false, "formation_energy_ev_per_atom": 0.093, "r2scan_gap_ev": 0.594, "r2scan_gap_without_tail_states_ev": 1.105, "hse06_gap_ev": 0.874, "hse06_gap_without_tail_states_ev": 1.453, "relaxation": {"converged": true, "steps": 35, "energy_change_ev": -2.884, "largest_force_left_ev_per_angstrom": 0.046}, "structure_from_the_learned_potential": {"cubic_cell_side_angstrom": 13.745, "positions_angstrom": {"As": [[3.257, 0.884, 7.679], [11.868, 9.274, 9.952], [6.052, 1.371, 2.148], [1.701, 0.255, 10.818], [1.688, 5.917, 4.881], [6.781, 5.13, 7.216], [7.978, 3.06, 11.799], [6.199, 12.709, 2.737], [13.23, 2.989, 3.187], [3.969, 0.942, 10.091], [4.04, 4.912, 4.853], [8.464, 10.498, 7.054], [11.386, 9.518, 12.406], [8.467, 1.604, 1.498], [4.83, 5.579, 2.61], [6.438, 1.767, 8.025], [10.331, 11.799, 12.499], [6.347, 8.299, 8.933], [8.88, 13.433, 9.667], [8.559, 0.875, 12.873], [7.147, 13.1, 5.041], [13.274, 3.038, 5.678], [11.296, 12.436, 0.968], [4.861, 1.268, 13.675], [9.123, 13.025, 2.061], [10.794, 3.443, 5.736], [10.699, 4.146, 3.355], [8.14, 7.29, 4.249], [3.409, 3.362, 10.27], [1.088, 2.657, 10.917], [4.935, 6.638, 6.424], [0.582, 0.632, 0.605], [6.117, 8.431, 5.093], [1.329, 1.206, 2.911], [8.754, 8.424, 8.377], [12.728, 0.637, 6.079]], "Ge": [[1.4, 8.412, 12.365], [8.631, 6.669, 6.611], [2.672, 8.5, 9.207], [12.619, 6.927, 10.135], [2.332, 9.822, 0.533], [4.6, 7.975, 3.198], [12.829, 6.82, 5.911], [10.832, 5.623, 6.869], [2.359, 8.232, 4.204]], "Te": [[8.384, 9.428, 1.115], [1.114, 4.958, 2.541], [9.991, 9.766, 5.015], [2.883, 3.484, 7.7], [12.353, 12.9, 11.254], [11.502, 6.593, 3.398], [4.41, 11.518, 6.083], [2.139, 9.836, 6.332], [0.778, 6.426, 8.409], [7.297, 4.957, 3.273], [9.086, 8.232, 12.452], [6.548, 5.797, 9.743], [9.621, 4.566, 13.25], [6.294, 1.818, 5.378], [9.019, 2.033, 8.428], [6.555, 12.926, 8.57], [10.856, 5.137, 9.451], [10.395, 11.97, 8.096], [0.639, 10.088, 10.345], [9.722, 13.675, 4.507], [1.741, 2.834, 13.442], [0.713, 9.297, 2.51], [11.626, 2.704, 13.723], [3.911, 10.847, 10.457], [12.561, 9.47, 6.16], [0.051, 13.03, 4.142], [4.886, 9.31, 0.999], [0.836, 0.014, 8.223], [11.104, 9.922, 1.84], [13.223, 6.627, 12.693], [3.673, 12.437, 3.56], [6.409, 13.171, 12.645], [6.416, 9.803, 11.083], [5.756, 3.675, 13.032], [2.436, 12.492, 0.032], [11.578, 1.806, 11.062], [3.263, 6.932, 11.37]]}}, "structure_relaxed_by_dft": {"cubic_cell_side_angstrom": 13.745, "positions_angstrom": {"As": [[3.11, 0.429, 8.377], [12.231, 9.196, 9.744], [6.664, 1.296, 2.434], [1.266, 2.626, 10.686], [1.473, 5.999, 4.918], [6.386, 5.063, 7.126], [7.866, 2.923, 11.992], [6.572, 12.735, 3.358], [13.219, 2.879, 3.242], [3.03, 0.887, 10.83], [3.704, 4.939, 4.648], [7.949, 10.337, 7.11], [11.599, 9.5, 12.139], [8.939, 1.272, 1.365], [4.355, 5.729, 2.451], [7.377, 2.165, 8.05], [10.33, 11.702, 12.427], [6.324, 8.167, 8.931], [8.772, 13.067, 9.773], [8.476, 0.636, 12.808], [7.957, 13.424, 5.318], [13.437, 3.024, 5.714], [11.467, 11.942, 0.869], [4.97, 0.936, 0.664], [9.397, 12.68, 2.009], [10.913, 3.263, 5.991], [10.234, 3.874, 3.717], [7.938, 7.198, 4.174], [4.861, 2.525, 10.558], [3.095, 4.213, 9.974], [4.634, 6.604, 6.32], [0.506, 0.731, 0.564], [5.901, 8.314, 5.04], [1.501, 1.465, 2.769], [8.648, 8.235, 8.185], [13.033, 0.569, 6.059]], "Ge": [[1.576, 8.422, 12.379], [8.349, 6.444, 6.517], [2.841, 7.9, 9.187], [12.775, 6.834, 10.174], [2.152, 10.082, 0.488], [4.366, 8.089, 3.141], [12.353, 6.955, 5.83], [10.619, 5.509, 6.96], [2.132, 8.298, 4.179]], "Te": [[8.403, 9.123, 0.622], [0.613, 5.192, 2.565], [9.058, 10.038, 4.775], [3.352, 2.938, 7.623], [11.936, 13.273, 11.07], [11.217, 6.183, 3.438], [4.149, 11.294, 6.455], [1.796, 9.883, 6.252], [0.832, 6.064, 8.529], [6.818, 5.037, 2.877], [9.389, 8.036, 11.995], [6.416, 5.636, 9.691], [9.003, 4.446, 0.021], [7.288, 2.234, 5.433], [9.851, 1.227, 8.285], [6.377, 13.522, 8.621], [10.58, 5.419, 9.644], [10.051, 11.389, 8.211], [1.108, 9.882, 10.156], [10.438, 13.522, 4.247], [1.487, 3.01, 13.293], [0.536, 9.108, 2.295], [11.681, 3.645, 13.444], [4.163, 10.985, 10.365], [11.653, 9.504, 5.608], [0.499, 13.137, 4.024], [4.651, 9.815, 1.256], [0.482, 13.679, 8.293], [10.921, 9.493, 1.708], [13.419, 6.596, 12.717], [4.218, 13.276, 4.485], [6.226, 13.106, 12.81], [6.601, 9.771, 10.976], [5.385, 3.236, 13.116], [2.152, 12.629, 13.254], [11.155, 2.38, 10.888], [3.595, 6.971, 11.729]]}}, "run_times": ["a learned potential's quench at 0.5 K/ps in LAMMPS, 4 melts to a run, 4 runs (400 atoms): 6,968 to 7,817 s each on 4 vCPUs (AMD EPYC).", "a learned potential's quench of 6 small cells in LAMMPS (82 atoms): 326 s on 4 vCPUs (AMD EPYC).", "r²SCAN-D3 relaxation, 6 runs (81 to 82 atoms): 210 to 487 s each on 16 vCPUs (AMD EPYC, Intel Xeon).", "r²SCAN-D3 single point, 6 runs (81 to 82 atoms): 12 to 17 s each on 16 vCPUs (AMD EPYC, Intel Xeon).", "HSE06 single point, 6 runs (81 to 82 atoms): 49 to 57 s each on 16 vCPUs (AMD EPYC, Intel Xeon)."]}